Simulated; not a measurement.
{"property": "energy of slip along a plane", "host": "Ti2AlN", "host_structure": "MAX-phase", "slip": "slip by 1/3[1 1 -2 0] on (0 0 0 1)", "series": ["The slip by 1/3[1 1 -2 0] on (0 0 0 1) in MAX-phase crystals", "Slip in MAX-phase Ti2AlN"], "definition": "It's the generalised stacking-fault energy: the excess over the perfect crystal, for each unit of area, as the crystal above a plane slips on that below. Its highest value is the unstable fault energy, and isn't a dislocation's Peierls barrier. On the straight path the atoms and the cell relax only along the normal. Its second half mirrors its first. On the free path they also relax sideways, at right angles to the vector. No atom relaxes along the vector, and the plane keeps its smallest cell, so a lower route may exist. This slip was chosen for its wide gap and short vector, and needn't be one that the crystal uses. Where the plane has unlike gaps between its layers of atoms, the curve is for one of them, which the structure shows.", "method": "r²SCAN, with plane waves and PAW, in a leaning periodic cell of 16 atoms with no vacuum, and one slip plane in its 27 Å. The learned potential PET-MAD mapped 121 shifts, up to 1.0 Å to either side of the straight path, in each of 2 gaps between atomic planes, and chose the gap. Its lowest route gave the free path's starts. The plane waves faded out smoothly about a cutoff of 510 eV, with Gaussian smearing of 0.2 eV, and energies are taken to zero width. It was relaxed on 11×11×1 (generalised) k-points, and its energy is on 19×19×2 (generalised). The DFT code's search for lower electronic states ran on each final structure, and included magnetic ones. PBEsol, RPBE and LDA repeated the highest points as single points on r²SCAN's structures, at 480, 480 and 480 eV. The structures were scaled by 0.994 for PBEsol, 1.010 for RPBE and 0.986 for LDA, which brings the pure host to that functional's own volume. There is no spin–orbit coupling, and no vibration or temperature. Neighbours are listed out to 2.53 Å, or to 1.22 times the nearest one's distance if that is more.", "known_errors": "The energy of slip hasn't been checked against measurements. Cells half as long again moved six curves' tops by 0.3% on average. A search on a wider grid, with about four times the points, found no lower unbroken path for any of 20 curves drawn at random.", "geometry_r2SCAN": {"vector_in_the_printed_cells_ang": [-2.977, 0.0, 0.0], "its_length_ang": 2.977, "gap_between_the_atomic_planes_ang": 2.24}, "straight_path": {"highest_energy_mJ_per_m2": {"r2SCAN": 1767, "PBEsol": 1687, "RPBE": 1560, "LDA": 1731}, "agreement": "The methods agree on the sign. They span 207, or 12% of their mean size.", "its_share_of_the_vector": 0.5, "steepest_slope_r2SCAN_GPa": 18.08, "curve_r2SCAN": {"share_of_the_vector": [0.1, 0.2, 0.3, 0.4, 0.5], "energy_mJ_per_m2": [171, 603, 1132, 1585, 1767], "restoring_stress_GPa": [10.91, 17.03, 17.31, 11.23, 0.0], "expansion_along_the_normal_ang": [0.03, 0.1, 0.19, 0.26, 0.29], "shortest_distance_across_the_plane_ang": ["Ti–Al 2.70", "Ti–Al 2.65", "Ti–Al 2.64", "Ti–Al 2.65", "Ti–Al 2.66"]}, "at_the_highest_point_r2SCAN": {"on_the_coarser_mesh_mJ_per_m2": 1746, "nearest_inequivalent_atoms": [{"element": "Ti", "height_ang": -3.58, "neighbours_ang": "3 N at 2.079", "bader_charge_e": 1.35}, {"element": "N", "height_ang": -2.41, "neighbours_ang": "3 Ti at 2.068, 3 Ti at 2.079", "bader_charge_e": -1.92}, {"element": "Ti", "height_ang": -1.26, "neighbours_ang": "3 N at 2.068", "bader_charge_e": 1.21}, {"element": "Al", "height_ang": 1.26, "neighbours_ang": "1 Ti at 2.656, 3 Ti at 2.849, 6 Al at 2.977", "bader_charge_e": -0.64}, {"element": "Ti", "height_ang": 3.53, "neighbours_ang": "3 N at 2.071", "bader_charge_e": 1.36}, {"element": "N", "height_ang": 4.68, "neighbours_ang": "3 Ti at 2.071, 3 Ti at 2.080", "bader_charge_e": -1.89}], "cell_ang": [[2.977, 0.0, 0.0], [1.488, 2.578, 0.0], [-1.488, 0.0, 27.535]], "atoms_ang": ["Al 2.977 1.719 1.075", "Ti 1.488 0.859 3.316", "N 0.000 0.000 4.481", "Ti 2.977 1.719 5.645", "Al 1.488 0.859 7.886", "Ti 2.977 1.719 10.128", "N 0.000 0.000 11.298", "Ti 1.488 0.859 12.447", "Al 1.488 1.719 14.961", "Ti 0.000 0.859 17.233", "N 1.488 0.000 18.388", "Ti 1.488 1.719 19.560", "Al 0.000 0.859 21.799", "Ti 1.488 1.719 24.039", "N 1.488 0.000 25.204", "Ti 0.000 0.859 26.369"]}}, "free_path": {"highest_energy_mJ_per_m2": {"r2SCAN": 964, "PBEsol": 899, "RPBE": 844, "LDA": 919}, "agreement": "The methods agree on the sign. They span 120, or 13% of their mean size.", "its_share_of_the_vector": 0.37, "curve_r2SCAN": {"share_of_the_vector": [0.1, 0.2, 0.3, 0.37, 0.4, 0.5, 0.6, 0.7, 0.8, 0.9], "energy_mJ_per_m2": [164, 528, 876, 964, 942, 869, 942, 876, 528, 164], "restoring_stress_GPa": [10.09, 12.96, 8.56, -0.73, -2.98, 0.0, 2.98, -8.56, -12.96, -10.09], "expansion_along_the_normal_ang": [0.03, 0.08, 0.13, 0.13, 0.12, 0.11, 0.12, 0.13, 0.08, 0.03], "move_to_the_side_ang": [-0.04, -0.16, -0.35, -0.61, -0.72, -0.86, -0.72, -0.35, -0.16, -0.04], "shortest_distance_across_the_plane_ang": ["Ti–Al 2.72", "Ti–Al 2.70", "Ti–Al 2.74", "Ti–Al 2.79", "Ti–Al 2.79", "Ti–Al 2.88", "Ti–Al 2.79", "Ti–Al 2.74", "Ti–Al 2.70", "Ti–Al 2.72"]}, "at_the_highest_point_r2SCAN": {"on_the_coarser_mesh_mJ_per_m2": 945, "nearest_inequivalent_atoms": [{"element": "Ti", "height_ang": -3.5, "neighbours_ang": "3 N at 2.072", "bader_charge_e": 1.37}, {"element": "N", "height_ang": -2.34, "neighbours_ang": "3 Ti at 2.072, 2 Ti at 2.080, 1 Ti at 2.085", "bader_charge_e": -1.9}, {"element": "Ti", "height_ang": -1.17, "neighbours_ang": "2 N at 2.080, 1 N at 2.085", "bader_charge_e": 1.29}, {"element": "Al", "height_ang": 1.17, "neighbours_ang": "1 Ti at 2.793, 1 Ti at 2.806, 1 Ti at 2.832, 2 Ti at 2.866, 6 Al at 2.977, 1 Ti at 3.179", "bader_charge_e": -0.77}, {"element": "Ti", "height_ang": 3.45, "neighbours_ang": "3 N at 2.071", "bader_charge_e": 1.37}, {"element": "N", "height_ang": 4.6, "neighbours_ang": "3 Ti at 2.071, 3 Ti at 2.079", "bader_charge_e": -1.89}], "cell_ang": [[2.977, 0.0, 0.0], [1.488, 2.578, 0.0], [-1.101, 0.61, 27.374]], "atoms_ang": ["Al 2.977 1.716 1.055", "Ti 1.488 0.856 3.296", "N 1.488 2.575 4.461", "Ti 2.977 1.716 5.626", "Al 1.488 0.857 7.867", "Ti 2.977 1.717 10.109", "N 1.488 2.575 11.266", "Ti 1.488 0.852 12.440", "Al 1.875 2.361 14.774", "Ti 0.387 1.465 17.053", "N 1.875 0.606 18.209", "Ti 1.875 2.326 19.380", "Al 0.387 1.466 21.619", "Ti 1.875 2.326 23.858", "N 1.875 0.607 25.023", "Ti 0.387 1.467 26.189"]}}, "perfect_crystal_r2SCAN": {"space_group": "P6_3/mmc (194)", "unstrained_cell_to_which_the_indices_refer": {"a_ang": 2.977, "b_ang": 2.977, "c_ang": 13.622, "alpha": 90.0, "beta": 90.0, "gamma": 120.0}, "bulk_modulus_at_fixed_shape_and_sites_GPa": 187, "atoms": [{"element": "Al", "neighbours_ang": "6 Ti at 2.823, 6 Al at 2.977", "bader_charge_e": -0.84}, {"element": "Ti", "neighbours_ang": "3 N at 2.076", "bader_charge_e": 1.36}, {"element": "N", "neighbours_ang": "6 Ti at 2.076", "bader_charge_e": -1.88}]}, "run_times": ["r²SCAN relaxation of the perfect crystal, in the DFT code (8 atoms): 70 s on 8 vCPUs (AMD EPYC).", "a search of paths of slip on the learned potential PET-MAD (16 atoms): 44 s on 16 vCPUs (AMD EPYC).", "r²SCAN single points of the perfect crystal, in the DFT code (16 atoms): 54 s on 8 vCPUs (AMD EPYC).", "r²SCAN relaxations and single points along a slip, in the DFT code, 4 runs (16 atoms): 174 to 1,742 s each on 16 vCPUs (AMD EPYC).", "PBEsol search for the perfect crystal's volume, in the DFT code (8 atoms): 21 s on 8 vCPUs (AMD EPYC).", "PBEsol single points on r²SCAN's structures, in the DFT code (16 atoms): 200 s on 16 vCPUs (AMD EPYC).", "RPBE search for the perfect crystal's volume, in the DFT code (8 atoms): 30 s on 8 vCPUs (AMD EPYC).", "RPBE single points on r²SCAN's structures, in the DFT code (16 atoms): 183 s on 16 vCPUs (AMD EPYC).", "LDA search for the perfect crystal's volume, in the DFT code (8 atoms): 20 s on 8 vCPUs (AMD EPYC).", "LDA single points on r²SCAN's structures, in the DFT code (16 atoms): 127 s on 16 vCPUs (AMD EPYC)."]}